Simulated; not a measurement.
{"property": "energy of a planar fault", "host": "ZnS", "host_structure": "zinc-blende", "fault": "antiphase boundary on (1 1 0)", "condition": "10×10²⁰ free holes per cm³", "series": ["The antiphase boundary on (1 1 0) in zinc-blende ZnS, by free carriers"], "definition": "The energy is the excess over the perfect crystal, for each unit of the fault's area. The two elements change places across the boundary, so that as built like atoms bond, as many of each. As it relaxed, its two sides moved 0.6 Å sideways from the ideal structure's. The carriers have a uniform background of opposite charge in place of dopants, in the neutral crystal's lattice. The smearing weakens their binding, and a deep level can draw only on the carriers of this short cell.", "method": "r²SCAN, with plane waves and PAW, in a periodic cell of 64 atoms with no vacuum, and two boundaries in its 61 Å. Its structure was searched for in the unstrained neutral crystal. The learned potential PET-MAD relaxed 4 shaken starts. None of those settled as this fault. r²SCAN relaxed the ideal structure and a shake of the best, with the atoms and the cell's third vector free. No atom was added or removed. The best was then shaken and relaxed again with the free carriers, so a quite different form that this favours would be missed. The plane waves faded out smoothly about a cutoff of 360 eV, with Gaussian smearing of 0.1 eV, and energies are taken to zero width. It was relaxed on 13×10×1 k-points, and its energy is on 27×19×2. The DFT code's search for lower electronic states ran on each final structure, on the coarser mesh, and included magnetic ones. HSE06, PBEsol and LDA repeated it as single points on r²SCAN's structures, at 300, 300 and 300 eV. The structures were scaled by 0.994 for PBEsol and 0.983 for LDA, which brings the pure host to that functional's own volume. HSE06 took the coarser mesh, and its energies add r²SCAN's change from that to the finer one. There is no spin–orbit coupling, and no vibration or temperature. Neighbours are listed out to 2.85 Å, or to 1.22 times the nearest one's distance if that is more.", "known_errors": "Boundaries of this sort haven't been checked against measurements. Cells half as long again moved 14 faults' energies by 1.2 mJ/m² (0.5%) on average, and at most by 9 (2.5%). A search with about three times the starts changed none of 19 boundaries drawn at random. The effect of strain or of carriers hasn't been checked against measurements.", "doubts": ["Some of these results are doubtful; see the notes after them."], "fault_energy_mJ_per_m2": {"r2SCAN": 2121, "HSE06": 1983, "PBEsol": 1983, "LDA": 2077}, "agreement": "The methods agree on the sign. They span 138, or 7% of their mean size.", "at_the_fault_r2SCAN": {"energy_for_each_cell_of_the_plane_meV": 2720.0, "area_of_that_cell_ang2": 20.55, "on_the_coarser_mesh_mJ_per_m2": 2122, "expansion_along_the_normal_ang": 0.118, "nearest_inequivalent_atoms": [{"element": "Zn", "height_ang": -4.9, "neighbours_ang": "1 S at 2.288, 2 S at 2.327, 1 S at 2.375", "bader_charge_e": 0.97, "moment_muB": 0.01}, {"element": "S", "height_ang": -4.78, "neighbours_ang": "1 Zn at 2.291, 2 Zn at 2.327, 1 Zn at 2.399", "bader_charge_e": -0.95, "moment_muB": 0.0}, {"element": "Zn", "height_ang": -2.97, "neighbours_ang": "1 S at 2.291, 2 S at 2.311, 1 S at 2.501", "bader_charge_e": 0.97, "moment_muB": 0.01}, {"element": "S", "height_ang": -2.94, "neighbours_ang": "1 Zn at 2.302, 2 Zn at 2.311, 1 Zn at 2.375", "bader_charge_e": -0.94, "moment_muB": 0.05}, {"element": "S", "height_ang": -0.96, "neighbours_ang": "1 S at 2.115, 2 Zn at 2.417, 1 Zn at 2.501", "bader_charge_e": -0.5, "moment_muB": 0.06}, {"element": "Zn", "height_ang": -0.93, "neighbours_ang": "1 S at 2.302, 1 Zn at 2.402, 2 S at 2.417", "bader_charge_e": 0.63, "moment_muB": 0.16}]}, "perfect_crystal_r2SCAN": {"space_group": "F-43m (216)", "unstrained_cell_to_which_the_indices_refer": {"a_ang": 5.39, "b_ang": 5.39, "c_ang": 5.39, "alpha": 90.0, "beta": 90.0, "gamma": 90.0}, "bulk_modulus_at_fixed_shape_and_sites_GPa": 79, "unstrained_gap_eV": 2.71, "atoms": [{"element": "Zn", "neighbours_ang": "4 S at 2.334", "bader_charge_e": 0.98}, {"element": "S", "neighbours_ang": "4 Zn at 2.334", "bader_charge_e": -0.94}]}, "structure_r2SCAN": {"space_group": "Pnnm (58)", "cell_ang": [[3.812, 0.0, 0.0], [0.0, 5.39, 0.0], [0.0, 0.0, 61.221]], "atoms_ang": ["Zn 1.906 2.975 0.834", "S 0.000 4.319 0.837", "Zn 0.000 0.283 2.725", "S 1.906 1.626 2.749", "Zn 1.906 2.983 4.628", "S 0.000 4.324 4.652", "Zn 0.000 0.296 6.511", "S 1.906 1.636 6.573", "Zn 1.906 3.000 8.427", "S 0.000 4.338 8.462", "Zn 0.000 0.324 10.290", "S 1.906 1.653 10.412", "Zn 1.906 3.065 12.216", "S 0.000 4.371 12.249", "Zn 0.000 0.095 14.264", "S 1.906 1.581 14.230", "S 1.906 2.469 16.150", "Zn 0.000 3.955 16.115", "S 0.000 -0.322 18.130", "Zn 1.906 0.985 18.163", "S 1.906 2.397 19.967", "Zn 0.000 3.726 20.089", "S 0.000 -0.288 21.917", "Zn 1.906 1.050 21.952", "S 1.906 2.413 23.807", "Zn 0.000 3.754 23.868", "S 0.000 -0.275 25.728", "Zn 1.906 1.067 25.752", "S 1.906 2.423 27.630", "Zn 0.000 3.766 27.654", "S 0.000 -0.270 29.542", "Zn 1.906 1.075 29.545", "S 1.906 2.425 31.447", "Zn 0.000 3.770 31.445", "S 0.000 -0.272 33.360", "Zn 1.906 1.071 33.335", "S 1.906 2.421 35.262", "Zn 0.000 3.762 35.238", "S 0.000 -0.282 37.183", "Zn 1.906 1.058 37.121", "S 1.906 2.407 39.073", "Zn 0.000 3.745 39.037", "S 0.000 -0.298 41.023", "Zn 1.906 1.031 40.901", "S 1.906 2.374 42.860", "Zn 0.000 3.680 42.826", "S 0.000 -0.226 44.840", "Zn 1.906 1.260 44.874", "Zn 1.906 2.790 46.726", "S 0.000 4.276 46.760", "Zn 0.000 0.370 48.773", "S 1.906 1.676 48.740", "Zn 1.906 3.019 50.699", "S 0.000 4.348 50.577", "Zn 0.000 0.305 52.562", "S 1.906 1.643 52.527", "Zn 1.906 2.991 54.479", "S 0.000 4.331 54.417", "Zn 0.000 0.288 56.362", "S 1.906 1.629 56.338", "Zn 1.906 2.978 58.264", "S 0.000 4.321 58.240", "Zn 0.000 0.280 60.155", "S 1.906 1.624 60.153"]}, "notes_on_the_results": {"doubts": ["In HSE06 the DFT code warned of excitonic_instability. That is a numerical caution on a cell with little or no gap, and not a finding.", "This boundary is only metastable. "]}, "run_times": ["r²SCAN relaxation of the perfect crystal, in the DFT code (2 atoms): 7 s on 8 vCPUs (AMD EPYC).", "a search of a boundary's structures on the learned potential PET-MAD (64 atoms): 38 s on 16 vCPUs (AMD EPYC).", "r²SCAN relaxation of a fault, with single points of it and of the perfect crystal, in the DFT code (64 atoms): 971 s on 16 vCPUs (AMD EPYC 9755).", "r²SCAN relaxation of a fault under its strain or carriers, with single points of it and of the perfect crystal, in the DFT code, in which at least one calculation stopped for want of memory (64 atoms): 10,424 s on 16 vCPUs (Intel Xeon).", "HSE06 single points on r²SCAN's structures, in the DFT code (64 atoms): 1,519 s on 32 vCPUs (Intel Xeon).", "PBEsol search for the perfect crystal's volume, in the DFT code (2 atoms): 4 s on 8 vCPUs (AMD EPYC).", "PBEsol single points on r²SCAN's structures, in the DFT code (64 atoms): 721 s on 32 vCPUs (AMD EPYC).", "LDA search for the perfect crystal's volume, in the DFT code (2 atoms): 4 s on 8 vCPUs (AMD EPYC).", "LDA single points on r²SCAN's structures, in the DFT code (64 atoms): 530 s on 32 vCPUs (Intel Xeon)."]}